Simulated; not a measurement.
{"series": "Adsorption of the compounds MCl4 on GaN(10-10), with one NH₂ on each top Ga and one H on each top N", "what_changes": "the central atom M", "about": "These values are gathered from the members' own records, and the series may have further members that aren't given here. A pair of members is compared in the methods that have both. The methods disagree on it if two put it in opposite orders, each by more than any stated margin, and it's otherwise too close to tell if one is within that margin. Signs are counted likewise. A percentage is null where the mean size is within the margin. Agreement between methods doesn't show that they're right.", "quantities": [{"quantity": "adsorption energy, in eV", "methods_and_checks": ["Plane-wave PAW DFT, with one adsorbate in a periodic slab's cell. A learned potential proposed the poses, r²SCAN+rVV10 relaxed the best, and the other functionals took its lowest structure, which they relaxed again on metals and left as it was elsewhere, so another form may be lower in them. Each value is for the lowest structure found in which the adsorbate stays whole, counted from the clean slab and the free adsorbate, and is negative for binding. A member that reacted in every start, or in effect in its lowest structure, is missing. Reactions weren't searched for and no barrier was calculated, so a member with no remark on a lower product may be only metastable too. Members can also differ in their cell, as each one's coverage shows, and unlike surfaces in their slab's thickness and in how fully they're ended."], "members": [{"member": "SiCl4", "note": "1.0 per nm²; Si bonded to the surface's N at 1.95 Å, hydrogen-bonded; the search also met a lower product of a reaction, at -1.53 eV in r²SCAN+rVV10; its class is unchecked against measurements", "r²SCAN+rVV10": -1.2, "rev-vdW-DF2": -1.02, "RPBE-D3": -1.07, "HSE06-D3": -1.4, "ωB97M-V": -1.25}, {"member": "TiCl4", "note": "1.0 per nm²; Ti bonded to the surface's N at 2.22 Å, hydrogen-bonded; its class is unchecked against measurements", "r²SCAN+rVV10": -1.9, "rev-vdW-DF2": -1.55, "RPBE-D3": -1.79, "HSE06-D3": -2.11, "ωB97M-V": -1.98}, {"member": "ZrCl4", "note": "1.0 per nm²; Zr bonded to the surface's N at 2.35 Å, hydrogen-bonded; its class is unchecked against measurements", "r²SCAN+rVV10": -2.38, "rev-vdW-DF2": -2.0, "RPBE-D3": -2.14, "HSE06-D3": -2.58, "ωB97M-V": -2.54}, {"member": "HfCl4", "note": "1.0 per nm²; Hf bonded to the surface's N at 2.31 Å, hydrogen-bonded; its class is unchecked against measurements", "r²SCAN+rVV10": -2.46, "rev-vdW-DF2": -2.06, "RPBE-D3": -2.18, "HSE06-D3": -2.66, "ωB97M-V": -2.62}], "agreement": {"margin": 0.05, "all methods": {"on_each_member's_sign": {"agree": 4, "disagree": 0}, "on_each_pair's_order": {"agree": 5, "disagree": 0, "too_close_to_tell": 1}}, "rev-vdW-DF2 against r²SCAN+rVV10": {"on_each_member's_sign": {"agree": 4, "disagree": 0}, "on_each_pair's_order": {"agree": 6, "disagree": 0}, "mean_difference": 0.327, "mean_absolute_difference_as_percent_of_the_mean_size": 16.5, "mean_absolute_difference_in_changes_between_members_as_percent_of_their_mean_size": 16.2}, "RPBE-D3 against r²SCAN+rVV10": {"on_each_member's_sign": {"agree": 4, "disagree": 0}, "on_each_pair's_order": {"agree": 5, "disagree": 0, "too_close_to_tell": 1}, "mean_difference": 0.19, "mean_absolute_difference_as_percent_of_the_mean_size": 9.6, "mean_absolute_difference_in_changes_between_members_as_percent_of_their_mean_size": 14.6}, "HSE06-D3 against r²SCAN+rVV10": {"on_each_member's_sign": {"agree": 4, "disagree": 0}, "on_each_pair's_order": {"agree": 6, "disagree": 0}, "mean_difference": -0.203, "mean_absolute_difference_as_percent_of_the_mean_size": 10.2, "mean_absolute_difference_in_changes_between_members_as_percent_of_their_mean_size": 0.7}, "ωB97M-V against r²SCAN+rVV10": {"on_each_member's_sign": {"agree": 4, "disagree": 0}, "on_each_pair's_order": {"agree": 6, "disagree": 0}, "mean_difference": -0.113, "mean_absolute_difference_as_percent_of_the_mean_size": 5.7, "mean_absolute_difference_in_changes_between_members_as_percent_of_their_mean_size": 9.6}}}]}